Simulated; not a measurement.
{"property": "how strain changes a point defect's energies", "host": "zinc-blende InP", "formula": "InP", "defect": "Be on a site of In paired with N on a site of P", "symbol": "Be_In–N_P", "method": "Plane-wave PAW DFT, in a supercell of 256 sites with one k-point away from Γ, Gaussian smearing of 0.01 eV and no symmetry, at 0 K and without vibrations, dispersion or spin–orbit coupling. Each charge starts from its own lowest site, structure and spin, which a search of many sites, rebonded shapes and random moves had found in r²SCAN and HSE06, without strain and with an older build. Other low shapes or spins were tried again here, and any that came lower was taken. HSE06 relaxed the atoms to 0.005 eV/Å without strain, and to 0.01 at each strain of the series. DD-r²SCAN and r²SCAN each moved the atoms again, without strain. Each method has its own lattice and elastic constants, and its cutoff's middle is 510 eV in HSE06, 570 eV in DD-r²SCAN and 570 eV in r²SCAN. DD-r²SCAN is a dielectric-dependent global hybrid on r²SCAN, whose 10.3% of exact exchange is the inverse of r²SCAN's optical permittivity. Each relaxed cell was searched for lower electronic states, with an open shell's net spin held. A strained one starts from the unstrained structure and magnetic order, so another form may come lower under strain. Dipoles come from the stress less the perfect supercell's, averaged over the defect's own symmetry. Charged formation energies have Kumagai and Oba's correction, with r²SCAN's static permittivity and its slope in the strain. Their dipoles take the band edge's own slope, in place of the program's estimated offset.", "known_error": "Against measurements, and as a share of their mean size, HSE06 missed the volumes of 12 dopants in Si, Ge, GaAs and diamond by 20% on average, the pressure shifts of 16 levels in Si, Ge, GaAs and InP by 19%, and the traceless dipoles of 6 defects in Si and diamond by 26%, with every clear sign right. Most of those levels' shifts are largely the band's own. No other host was checked, and so no oxide or nitride.", "definitions": "Strain and stress are positive in tension. The conventional cell's a lies along x and its b in the plane of x and y, and tensors are listed as xx, yy, zz, yz, xz and xy. The elastic dipole is minus the formation energy's slope in the strain, with the atoms' chemical potentials fixed. The relaxation volume is that energy's slope in the pressure, where 1 Å³ is 6.24 meV/GPa. It's the crystal's change of volume at a fixed number of sites. An atom's listed neighbours are only its nearest, and may leave out bonds that are over about a tenth longer. A charged defect's values depend on where its electrons go, and have the Fermi level tied to the valence band's top unless they name the conduction band. Where a strain splits either edge, dipoles and slopes take its mean, while the series takes the highest valence state and the lowest conduction one. Under biaxial strain the crystal is a film on the named plane with a free face, and under uniaxial stress a bar along the named direction with free sides, both by linear elasticity. Slopes are for the printed orientation under each equivalent plane or direction. The series takes at each sign the one that lowers the energy most, as if the defect could turn. Each charge is oriented and turned by itself, so the difference of two charges' printed slopes needn't be a level's.", "notes": ["At the charge -1: In the search this pair lay above its separated parts at every Fermi level, so it isn't bound, and would last only while they can't move."], "host_crystal": {"space_group": "F-43m", "a_b_c_Å": {"HSE06": [5.902, 5.902, 5.902], "DD-r²SCAN": [5.892, 5.892, 5.892], "r²SCAN": [5.907, 5.907, 5.907]}, "volume_per_atom_Å3": {"HSE06": 25.7, "DD-r²SCAN": 25.57, "r²SCAN": 25.76}, "bulk_modulus_GPa": {"HSE06": 69, "DD-r²SCAN": 71, "r²SCAN": 68}, "elastic_constants_in_HSE06_GPa": {"C11": 100, "C12": 54, "C44": 47}, "band_gap_eV": {"HSE06": 1.36, "DD-r²SCAN": 1.53, "r²SCAN": 1.03}, "gap_under_pressure_meV_per_GPa": {"HSE06": 88.6, "DD-r²SCAN": 87.6, "r²SCAN": 85.4}, "dipole_to_add_per_unit_charge_for_the_conduction_band_in_HSE06_eV": [6.1, 6.1, 6.1, 0.0, 0.0, 0.0]}, "states": [{"charge": 2, "net_spin_μB": 1, "structure_in_HSE06": {"point_group_within_0.04_Å": "m", "in_words": "One Be has 1 N at 1.54 Å and 2 P at 2.15 Å, and lies 0.55 Å from a site of In, which in the perfect crystal has 4 neighbours at a mean 2.56 Å. One N lies between the sites, with 1 Be at 1.54 Å and 1 P at 1.61 Å. A site of P, which in the perfect crystal has 4 neighbours at a mean 2.56 Å, is empty, with 1 N at 2.76 Å, 1 Be at 3.00 Å and 3 In at 3.10 to 3.13 Å from its middle. The host's other largest moves are In by 0.58 Å, In by 0.54 Å and In by 0.54 Å. The largest moments, in μB, are 0.52 on N and 0.12 on P.", "nearest_atoms_Å": ["Be -0.41 -1.16 0.41", "N -0.75 0.31 0.75", "P -1.79 0.96 1.79", "P -1.66 -2.12 -1.06", "P 1.06 -2.12 1.66", "In -0.65 2.64 -2.93", "In 2.93 2.64 0.65", "In 2.96 -0.98 -2.96"]}, "Bader_charges_and_volumes_in_HSE06": "Be +1.64 e and 2.6 Å³; N -1.81 e and 24.2 Å³; the perfect host's In +0.99 e and 21.4 Å³; the perfect host's P -0.99 e and 30.0 Å³", "elastic_dipole_eV": {"HSE06": [5.6, 10.1, 5.6, 1.4, -2.3, -1.4], "DD-r²SCAN": [5.1, 9.7, 5.1, 1.3, -2.2, -1.3], "r²SCAN": [5.0, 9.5, 5.0, 1.4, -2.2, -1.4]}, "relaxation_volume_Å3": {"HSE06": 16.4, "DD-r²SCAN": 15.0, "r²SCAN": 15.3}, "relaxation_volume_with_the_Fermi_level_at_the_conduction_band_Å3": {"HSE06": 44.8, "DD-r²SCAN": 43.1, "r²SCAN": 42.7}, "slopes_of_the_formation_energy": {"meV_per_%_of_biaxial_strain": {"(0 0 1), (1 0 0)": {"HSE06": -97, "DD-r²SCAN": -92, "r²SCAN": -91}, "(0 1 0)": {"HSE06": -4, "DD-r²SCAN": 3, "r²SCAN": 4}}, "meV_per_%_of_strain_under_uniaxial_stress": {"[1 1 0], [0 1 -1]": {"HSE06": -34, "DD-r²SCAN": -32, "r²SCAN": -31}, "[1 -1 0], [0 1 1]": {"HSE06": -62, "DD-r²SCAN": -59, "r²SCAN": -59}, "[1 0 -1]": {"HSE06": -25, "DD-r²SCAN": -20, "r²SCAN": -21}, "[1 0 1]": {"HSE06": 21, "DD-r²SCAN": 23, "r²SCAN": 24}}}}, {"charge": -1, "net_spin_μB": 0, "structure_in_HSE06": {"point_group_within_0.04_Å": "3m", "in_words": "One Be has 1 N at 1.75 Å, and lies 0.55 Å from a site of In, which in the perfect crystal has 4 neighbours at a mean 2.56 Å. One N has 1 Be at 1.75 Å and 3 In at 2.26 Å, and lies 0.25 Å from a site of P, which in the perfect crystal has 4 neighbours at a mean 2.56 Å. The host's other largest moves are In by 0.40 Å, In by 0.40 Å, In by 0.40 Å and P by 0.39 Å.", "nearest_atoms_Å": ["Be 0.51 -0.51 -0.51", "N -0.51 0.51 0.51", "In -1.86 1.86 -0.69", "In 0.69 1.86 1.86", "In -1.86 -0.69 1.86", "P 2.05 0.51 -2.04"]}, "Bader_charges_and_volumes_in_HSE06": "Be +1.63 e and 2.8 Å³; N -1.71 e and 19.3 Å³", "elastic_dipole_eV": {"HSE06": [-22.0, -22.0, -22.0, -1.1, 1.1, 1.1], "DD-r²SCAN": [-22.1, -22.1, -22.1, -1.1, 1.1, 1.1], "r²SCAN": [-21.6, -21.6, -21.6, -1.1, 1.1, 1.1]}, "relaxation_volume_Å3": {"HSE06": -51.0, "DD-r²SCAN": -49.8, "r²SCAN": -50.6}, "relaxation_volume_with_the_Fermi_level_at_the_conduction_band_Å3": {"HSE06": -65.2, "DD-r²SCAN": -63.9, "r²SCAN": -64.3}, "slopes_of_the_formation_energy": {"meV_per_%_of_biaxial_strain": {"(0 0 1), (0 1 0), (1 0 0)": {"HSE06": 205, "DD-r²SCAN": 201, "r²SCAN": 196}}, "meV_per_%_of_strain_under_uniaxial_stress": {"[1 1 0], [0 1 -1], [1 0 1]": {"HSE06": 90, "DD-r²SCAN": 88, "r²SCAN": 86}, "[1 -1 0], [1 0 -1], [0 1 1]": {"HSE06": 113, "DD-r²SCAN": 111, "r²SCAN": 108}}}}], "levels": [{"transition": "(+2/-1)", "notes": ["In r²SCAN it lies outside the gap."], "above_the_valence_band_eV": {"HSE06": 0.15, "DD-r²SCAN": 0.06, "r²SCAN": -0.17}, "growth_of_its_distance_from_the_valence_band_meV_per_GPa": {"HSE06": -140, "DD-r²SCAN": -135, "r²SCAN": -137}, "growth_of_its_distance_from_the_conduction_band_meV_per_GPa": {"HSE06": 229, "DD-r²SCAN": 223, "r²SCAN": 223}}], "agreement_of_the_methods": "Each of the defect's volumes and slopes has 3 methods. Of the 14 that aren't close to zero, they agree on every sign, and their range is a median 5% of the largest size. They agree on the order of the charges' volumes.", "series_in_HSE06": {"hydrostatic_pressure": {"volume_change_%": [-1.5, 0.0, 1.5], "pressure_GPa": [1.08, 0.0, -1.0], "band_gap_eV": [1.456, 1.364, 1.272], "charge_+2": {"change_in_formation_energy_meV": [100, 0, -112], "the_same_at_the_conduction_band_meV": [284, 0, -296], "mean_distance_from_Be_to_its_1_nearest_N_Å": [1.547, 1.544, 1.541], "mean_distance_from_N_to_its_1_nearest_Be_Å": [1.547, 1.544, 1.541]}, "charge_-1": {"change_in_formation_energy_meV": [-340, 0, 322], "mean_distance_from_Be_to_its_1_nearest_N_Å": [1.745, 1.75, 1.753], "mean_distance_from_N_to_its_1_nearest_Be_Å": [1.745, 1.75, 1.753]}, "(+2/-1)_above_the_valence_band_eV": [0.003, 0.15, 0.295]}, "biaxial_strain_on_(0 0 1)_unless_another_is_named": {"strain_%": [-2.0, -1.0, 0.0, 1.0, 2.0], "stress_GPa": [-2.05, -0.99, 0.0, 0.94, 1.82], "volume_change_per_unit_strain": 0.93, "band_gap_eV": [1.398, 1.384, 1.364, 1.24, 1.119], "rise_of_the_valence_top_beyond_its_mean_slope_meV": [75, 36, 0, 66, 127], "what_spin–orbit_coupling_would_add_to_that_rise_meV": [-3, -2, 0, -21, -28], "charge_+2": {"plane": ["(0 1 0)", "(0 1 0)", null, "(0 0 1)", "(0 0 1)"], "change_in_formation_energy_meV": [103, 62, 0, 25, 23], "the_same_at_the_conduction_band_meV": [170, 102, 0, -224, -468], "mean_distance_from_Be_to_its_1_nearest_N_Å": [1.557, 1.55, 1.544, 1.544, 1.545], "mean_distance_from_N_to_its_1_nearest_Be_Å": [1.557, 1.55, 1.544, 1.544, 1.545]}, "charge_-1": {"change_in_formation_energy_meV": [-502, -245, 0, 135, 266], "mean_distance_from_Be_to_its_1_nearest_N_Å": [1.743, 1.746, 1.75, 1.751, 1.75], "mean_distance_from_N_to_its_1_nearest_Be_Å": [1.743, 1.746, 1.75, 1.751, 1.75]}, "(+2/-1)_above_the_valence_band_eV": [-0.051, 0.048, 0.15, 0.187, 0.231], "notes": ["At -2%, (+2/-1) lies in the valence band, so the charge +2 isn't stable in the gap there, though the supercell holds it."]}, "uniaxial_stress_along_[1 1 0]_unless_another_is_named": {"strain_%": [-1.0, 0.0, 1.0], "stress_GPa": [-0.97, 0.0, 0.94], "volume_change_per_unit_strain": 0.46, "band_gap_eV": [1.339, 1.364, 1.302], "rise_of_the_valence_top_beyond_its_mean_slope_meV": [51, 0, 32], "what_spin–orbit_coupling_would_add_to_that_rise_meV": [-18, 0, -8], "charge_+2": {"direction": ["[1 0 1]", null, "[1 -1 0]"], "change_in_formation_energy_meV": [76, 0, -3], "the_same_at_the_conduction_band_meV": [26, 0, -127], "mean_distance_from_Be_to_its_1_nearest_N_Å": [1.545, 1.544, 1.544], "mean_distance_from_N_to_its_1_nearest_Be_Å": [1.545, 1.544, 1.544]}, "charge_-1": {"direction": ["[1 -1 0]", null, "[1 1 0]"], "change_in_formation_energy_meV": [-167, 0, 56], "mean_distance_from_Be_to_its_1_nearest_N_Å": [1.744, 1.75, 1.747], "mean_distance_from_N_to_its_1_nearest_Be_Å": [1.744, 1.75, 1.747]}, "(+2/-1)_above_the_valence_band_eV": [0.069, 0.15, 0.17]}}, "run_times": ["r²SCAN relaxation and search for lower states of the perfect supercell, in the DFT code (256 atoms): 238 s on 32 vCPUs (AMD EPYC).", "r²SCAN relaxation, in the DFT code, 3 runs (256 atoms): 583 to 1,076 s each on 32 vCPUs (AMD EPYC 9755).", "HSE06 relaxation and search for lower states of the perfect supercell, in the DFT code (256 atoms): 87 s on one H200.", "HSE06 relaxation and search for lower states, in the DFT code, 2 runs (256 atoms): 107 to 128 s each on one H100.", "HSE06 relaxations and searches for lower states under strain of the perfect supercell, in the DFT code, 5 runs (256 atoms): 165 to 314 s each on one H200.", "HSE06 relaxations and searches for lower states under strain, in the DFT code, 2 runs (256 atoms): 857 to 904 s each on one H100.", "HSE06 relaxations and searches for lower states under strain of the perfect supercell, in the DFT code (256 atoms): 186 s on one H100.", "DD-r²SCAN relaxation and search for lower states of the perfect supercell, in the DFT code (256 atoms): 119 s on one H200.", "DD-r²SCAN relaxation and search for lower states, in the DFT code, 2 runs (256 atoms): 147 to 162 s each on one H100.", "r²SCAN relaxation and search for lower states, in the DFT code, 2 runs (256 atoms): 508 to 940 s each on 32 vCPUs (AMD EPYC 9755, Intel Xeon 6975P-C)."]}